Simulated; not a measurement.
{"formula": "Ca3Pd7Zn2", "space_group": "R-3m", "property": "plasma frequency and Fermi velocity", "method": {"name": "r²SCAN", "program": "The DFT code and BoltzTraP2 26.3.1", "known_error": "In our tests on 28 metals, its plasma frequencies missed the measured ones by 13% in the median and were mostly too high, most of all in the magnets Fe and FeSn, at 1.7 and 2.6 times the measured."}, "notes": ["BoltzTraP2 interpolated the bands from 826 irreducible k-points. The sums over the Fermi surface are at 300 K, without spin–orbit coupling. The plasma frequency is Drude's, unscreened. All electrons are taken to have one mean free path λ, which isn't calculated. Correlations that make electrons heavier are left out."], "structure": {"cell": {"a": 5.491, "c": 25.113}, "sites": [["Ca", "3a", 0, 0, 0], ["Ca", "6c", 0, 0, 0.1403], ["Pd", "3b", 0, 0, 0.5], ["Pd", "18h", 0.1658, 0.8342, 0.254], ["Zn", "6c", 0, 0, 0.3335]], "relaxed_in": "r²SCAN", "starting_structure": "a guess, made by putting other elements into another crystal's structure, and relaxing or resizing it with learned potentials"}, "values": {"plasma_frequency_eV": 3.41, "rms_fermi_velocity_1e5_m_per_s": 4.88, "resistivity_times_mean_free_path_1e-16_ohm_m2": 21.6, "lowest_plasma_frequency_eV": 3.37, "highest_plasma_frequency_eV": 3.43, "resistivity_times_mean_free_path_along_best_axis_1e-16_ohm_m2": 21.3, "resistivity_times_mean_free_path_along_worst_axis_1e-16_ohm_m2": 22.2}, "ground_state": {"method": "r²SCAN", "program": "dft", "energy_above_hull_meV_per_atom": 0, "magnetic_order": "none"}, "notes_on_the_results": {"notes": ["The plasma frequency is 3.43 eV in the ab plane and 3.37 along c, with a root mean square of 3.41. On their own k-mesh, these sums have 0.34 states per eV and atom at the Fermi level.", "The resistivity times λ is 21.3 × 10⁻¹⁶ Ω m² in the ab plane and 22.2 along c, with a harmonic mean of 21.6."]}, "run_times": {"this_property": ["r²SCAN single point with band energies (12 atoms, 196 k-points, bands at 48 k-points): 21 s on 4 vCPUs (AMD EPYC).", "r²SCAN single point with band energies, 6 runs (12 atoms, 196 k-points): from 8 s (bands at 132 k-points) to 37 s (bands at 290 k-points) on 16 vCPUs, summing to 2.6 min.", "BoltzTraP2, band interpolation and Boltzmann transport, 4 runs (12 atoms, 6 bands): from 5 s (48 irreducible k-points) to 6 s (826 irreducible k-points) on 4 vCPUs (Intel Xeon), summing to 23 s.", "Together these used 45 vCPU-minutes."]}}